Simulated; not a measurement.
{"series": "N replaced by 2 O, on bare ZrN(100)", "what_changes": "the coverage", "about": "These values are gathered from the members' own records, and the series may have further members that aren't given here. A pair of members is compared in the methods that have both. The methods disagree on it if two put it in opposite orders, each by more than any stated margin, and it's otherwise too close to tell if one is within that margin. Signs are counted likewise. A percentage is null where the mean size is within the margin. Agreement between methods doesn't show that they're right.", "quantities": [{"quantity": "the mean energy of N(surface) + 2 H₂O(g) → 2 O(surface) + NH₃(g) + 1/2 H₂(g), in eV", "methods_and_checks": ["r²SCAN+rVV10, on the lowest structures that a search on learned potentials and DFT's relaxations found. A mean or a change counts from the starting surface. RPBE and rev-vdW-DF2 are single points on the r²SCAN+rVV10 structures and lattice, and of those only rev-vdW-DF2 has dispersion. The cell keeps the untreated lattice, so a modified layer can be strained. Energies have no zero-point, thermal or spin–orbit terms, and none is a barrier. These values haven't been checked against measurements."], "members": [{"member": "1.2 per nm², or 1/8 for each (1×1) cell of the unreconstructed face", "note": "The added atoms lie on the surface, and break none of its back bonds.", "r²SCAN+rVV10": -1.91, "RPBE": -1.27, "rev-vdW-DF2": -1.64}, {"member": "2.4 per nm², or 1/4 for each (1×1) cell of the unreconstructed face", "note": "Back bonds broken in the cell, besides those of the atoms that were exchanged: 2. Added atoms that lie beneath a neighbour: 0. Atoms other than H, N, O, S and halogens that lie over 1.2 Å from the starting places that they best match: 1 Zr (up to 1.2 Å).", "r²SCAN+rVV10": -2.13, "RPBE": -1.59, "rev-vdW-DF2": -1.84}, {"member": "4.8 per nm², or 1/2 for each (1×1) cell of the unreconstructed face", "note": "Back bonds broken in the cell, besides those of the atoms that were exchanged: 1. Added atoms that lie beneath a neighbour: 0. Atoms other than H, N, O, S and halogens that lie over 1.2 Å from the starting places that they best match: 1 Zr (up to 5.6 Å; 1 lifted by over 1.5 Å, and at most 2.4). New bonds among the surface's own atoms: 1 Zr–N.", "r²SCAN+rVV10": -2.85, "RPBE": -2.32, "rev-vdW-DF2": -2.56}, {"member": "7.2 per nm², or 3/4 for each (1×1) cell of the unreconstructed face", "note": "Back bonds broken in the cell, besides those of the atoms that were exchanged: 2. Added atoms that lie beneath a neighbour: 0. Atoms other than H, N, O, S and halogens that lie over 1.2 Å from the starting places that they best match: 2 Zr (up to 5.5 Å; 2 lifted by over 1.5 Å, and at most 2.3). New bonds among the surface's own atoms: 2 Zr–N.", "r²SCAN+rVV10": -3.07, "RPBE": -2.51, "rev-vdW-DF2": -2.77}, {"member": "9.5 per nm², or 1 for each (1×1) cell of the unreconstructed face", "note": "Back bonds broken in the cell, besides those of the atoms that were exchanged: 5. Added atoms that lie beneath a neighbour: 6. Atoms other than H, N, O, S and halogens that lie over 1.2 Å from the starting places that they best match: 5 Zr (up to 2.9 Å; 3 lifted by over 1.5 Å, and at most 2.0). Its own record lists a doubt.", "r²SCAN+rVV10": -3.05, "RPBE": -2.54, "rev-vdW-DF2": -2.73}], "agreement": {"margin": 0.03, "all methods": {"on_each_member's_sign": {"agree": 5, "disagree": 0}, "on_each_pair's_order": {"agree": 9, "disagree": 0, "too_close_to_tell": 1}}, "RPBE against r²SCAN+rVV10": {"on_each_member's_sign": {"agree": 5, "disagree": 0}, "on_each_pair's_order": {"agree": 9, "disagree": 0, "too_close_to_tell": 1}, "mean_difference": 0.556, "mean_absolute_difference_as_percent_of_the_mean_size": 21.4, "mean_absolute_difference_in_changes_between_members_as_percent_of_their_mean_size": 9.0}, "rev-vdW-DF2 against r²SCAN+rVV10": {"on_each_member's_sign": {"agree": 5, "disagree": 0}, "on_each_pair's_order": {"agree": 9, "disagree": 0, "too_close_to_tell": 1}, "mean_difference": 0.294, "mean_absolute_difference_as_percent_of_the_mean_size": 11.3, "mean_absolute_difference_in_changes_between_members_as_percent_of_their_mean_size": 3.4}}}, {"quantity": "the change of the work function, in eV", "methods_and_checks": [{"for": ["1.2 per nm², or 1/8 for each (1×1) cell of the unreconstructed face"], "about": "r²SCAN+rVV10, on the lowest structures that a search on learned potentials and DFT's relaxations found. A mean or a change counts from the starting surface. RPBE and rev-vdW-DF2 are single points on the r²SCAN+rVV10 structures and lattice, and of those only rev-vdW-DF2 has dispersion. The cell keeps the untreated lattice, so a modified layer can be strained. Energies have no zero-point, thermal or spin–orbit terms, and none is a barrier. These values haven't been checked against measurements."}, {"for": ["2.4 per nm², or 1/4 for each (1×1) cell of the unreconstructed face", "4.8 per nm², or 1/2 for each (1×1) cell of the unreconstructed face", "7.2 per nm², or 3/4 for each (1×1) cell of the unreconstructed face", "9.5 per nm², or 1 for each (1×1) cell of the unreconstructed face"], "about": "r²SCAN+rVV10, on the lowest structures that a search on learned potentials and DFT's relaxations found. A mean or a change counts from the starting surface. RPBE and rev-vdW-DF2 are single points on the r²SCAN+rVV10 structures and lattice, and of those only rev-vdW-DF2 has dispersion. The cell keeps the untreated lattice, so a modified layer can be strained. Energies have no zero-point, thermal or spin–orbit terms, and none is a barrier. These values haven't been checked against measurements. A rebuilt layer's shift of levels depends on the structure that its search ended in, which all the methods share. In 76 such layers a second search moved it by a mean 22% (0.24 eV) in r²SCAN+rVV10, and by up to 2 eV, with a change of sign. It moved 78 plain overlayers' shifts by a mean 4%, and seven of those by 0.05 to 0.5 eV."}], "members": [{"member": "1.2 per nm², or 1/8 for each (1×1) cell of the unreconstructed face", "r²SCAN+rVV10": 0.52, "RPBE": 0.54, "rev-vdW-DF2": 0.48}, {"member": "2.4 per nm², or 1/4 for each (1×1) cell of the unreconstructed face", "r²SCAN+rVV10": 0.91, "RPBE": 0.92, "rev-vdW-DF2": 0.84}, {"member": "4.8 per nm², or 1/2 for each (1×1) cell of the unreconstructed face", "r²SCAN+rVV10": 1.17, "RPBE": 1.23, "rev-vdW-DF2": 1.07}, {"member": "7.2 per nm², or 3/4 for each (1×1) cell of the unreconstructed face", "r²SCAN+rVV10": 0.79, "RPBE": 0.9, "rev-vdW-DF2": 0.72}, {"member": "9.5 per nm², or 1 for each (1×1) cell of the unreconstructed face", "note": "Its own record lists a doubt.", "r²SCAN+rVV10": 0.65, "RPBE": 0.76, "rev-vdW-DF2": 0.59}], "agreement": {"margin": 0.03, "all methods": {"on_each_member's_sign": {"agree": 5, "disagree": 0}, "on_each_pair's_order": {"agree": 9, "disagree": 0, "too_close_to_tell": 1}}, "RPBE against r²SCAN+rVV10": {"on_each_member's_sign": {"agree": 5, "disagree": 0}, "on_each_pair's_order": {"agree": 9, "disagree": 0, "too_close_to_tell": 1}, "mean_difference": 0.062, "mean_absolute_difference_as_percent_of_the_mean_size": 7.7, "mean_absolute_difference_in_changes_between_members_as_percent_of_their_mean_size": 18.6}, "rev-vdW-DF2 against r²SCAN+rVV10": {"on_each_member's_sign": {"agree": 5, "disagree": 0}, "on_each_pair's_order": {"agree": 10, "disagree": 0}, "mean_difference": -0.068, "mean_absolute_difference_as_percent_of_the_mean_size": 8.4, "mean_absolute_difference_in_changes_between_members_as_percent_of_their_mean_size": 8.3}}}, {"quantity": "the energy to take off Zr(g), in eV", "methods_and_checks": ["r²SCAN+rVV10. Each value is one local removal from the lowest structure that a search found, with ligands from within 5 Å. What stays behind was only relaxed, so a value is an upper bound, and can jump by several eV between members with the atom that was within reach and how well its hole heals. All the methods share those structures, so their agreement doesn't make such a jump a trend in etching. None has been checked against a measurement. RPBE and rev-vdW-DF2 are single points on the r²SCAN+rVV10 structures and lattice, and of those only rev-vdW-DF2 has dispersion. The cell keeps the untreated lattice, so a modified layer can be strained. Energies have no zero-point, thermal or spin–orbit terms, and none is a barrier."], "members": [{"member": "1.2 per nm², or 1/8 for each (1×1) cell of the unreconstructed face", "note": "Bonds cut: 4 Zr–N and 1 Zr–O.", "r²SCAN+rVV10": 8.18, "RPBE": 7.57, "rev-vdW-DF2": 8.8}, {"member": "2.4 per nm², or 1/4 for each (1×1) cell of the unreconstructed face", "note": "Bonds cut: 3 Zr–N and 2 Zr–O.", "r²SCAN+rVV10": 7.79, "RPBE": 7.15, "rev-vdW-DF2": 8.39}, {"member": "4.8 per nm², or 1/2 for each (1×1) cell of the unreconstructed face", "note": "Bonds cut: 3 Zr–N and 2 Zr–O.", "r²SCAN+rVV10": 7.16, "RPBE": 6.59, "rev-vdW-DF2": 7.87}, {"member": "7.2 per nm², or 3/4 for each (1×1) cell of the unreconstructed face", "note": "Bonds cut: 3 Zr–N and 3 Zr–O.", "r²SCAN+rVV10": 7.35, "RPBE": 6.39, "rev-vdW-DF2": 8.01}, {"member": "9.5 per nm², or 1 for each (1×1) cell of the unreconstructed face", "note": "Bonds cut: 5 Zr–O. Its own record lists a doubt.", "r²SCAN+rVV10": 8.07, "RPBE": 7.22, "rev-vdW-DF2": 8.65}], "agreement": {"margin": 0.03, "all methods": {"on_each_member's_sign": {"agree": 5, "disagree": 0}, "on_each_pair's_order": {"agree": 9, "disagree": 1}}, "RPBE against r²SCAN+rVV10": {"on_each_member's_sign": {"agree": 5, "disagree": 0}, "on_each_pair's_order": {"agree": 9, "disagree": 1}, "mean_difference": -0.726, "mean_absolute_difference_as_percent_of_the_mean_size": 9.4, "mean_absolute_difference_in_changes_between_members_as_percent_of_their_mean_size": 37.0}, "rev-vdW-DF2 against r²SCAN+rVV10": {"on_each_member's_sign": {"agree": 5, "disagree": 0}, "on_each_pair's_order": {"agree": 10, "disagree": 0}, "mean_difference": 0.634, "mean_absolute_difference_as_percent_of_the_mean_size": 8.2, "mean_absolute_difference_in_changes_between_members_as_percent_of_their_mean_size": 11.6}}}, {"quantity": "the energy to take off ZrO₂(g), in eV", "methods_and_checks": ["r²SCAN+rVV10. Each value is one local removal from the lowest structure that a search found, with ligands from within 5 Å. What stays behind was only relaxed, so a value is an upper bound, and can jump by several eV between members with the atom that was within reach and how well its hole heals. All the methods share those structures, so their agreement doesn't make such a jump a trend in etching. None has been checked against a measurement. RPBE and rev-vdW-DF2 are single points on the r²SCAN+rVV10 structures and lattice, and of those only rev-vdW-DF2 has dispersion. The cell keeps the untreated lattice, so a modified layer can be strained. Energies have no zero-point, thermal or spin–orbit terms, and none is a barrier."], "members": [{"member": "1.2 per nm², or 1/8 for each (1×1) cell of the unreconstructed face", "note": "Bonds cut: 4 Zr–N and 6 Zr–O. It had 1 of its 2 ligands, and took 1 from other atoms.", "r²SCAN+rVV10": 9.18, "RPBE": 6.91, "rev-vdW-DF2": 8.73}, {"member": "2.4 per nm², or 1/4 for each (1×1) cell of the unreconstructed face", "note": "Bonds cut: 1 Zr–N and 2 Zr–O. It had 2 of its 2 ligands already.", "r²SCAN+rVV10": 7.06, "RPBE": 5.11, "rev-vdW-DF2": 6.46}, {"member": "4.8 per nm², or 1/2 for each (1×1) cell of the unreconstructed face", "note": "Bonds cut: 1 Zr–N and 4 Zr–O. It had 2 of its 2 ligands already. With the rest in its lowest known form it would be 9.25 eV in r²SCAN+rVV10.", "r²SCAN+rVV10": 9.7, "RPBE": 7.36, "rev-vdW-DF2": 9.05}, {"member": "7.2 per nm², or 3/4 for each (1×1) cell of the unreconstructed face", "note": "Bonds cut: 1 Zr–N and 4 Zr–O. It had 2 of its 2 ligands already.", "r²SCAN+rVV10": 8.39, "RPBE": 6.26, "rev-vdW-DF2": 7.74}, {"member": "9.5 per nm², or 1 for each (1×1) cell of the unreconstructed face", "note": "Bonds cut: 8 Zr–O and 1 Zr–N. It had 2 of its 2 ligands, but by the net change it left 1 of those behind, and took 1 from other atoms. Its own record lists a doubt.", "r²SCAN+rVV10": 9.13, "RPBE": 7.14, "rev-vdW-DF2": 8.47}], "agreement": {"margin": 0.03, "all methods": {"on_each_member's_sign": {"agree": 5, "disagree": 0}, "on_each_pair's_order": {"agree": 9, "disagree": 1}}, "RPBE against r²SCAN+rVV10": {"on_each_member's_sign": {"agree": 5, "disagree": 0}, "on_each_pair's_order": {"agree": 9, "disagree": 1}, "mean_difference": -2.14, "mean_absolute_difference_as_percent_of_the_mean_size": 24.6, "mean_absolute_difference_in_changes_between_members_as_percent_of_their_mean_size": 17.5}, "rev-vdW-DF2 against r²SCAN+rVV10": {"on_each_member's_sign": {"agree": 5, "disagree": 0}, "on_each_pair's_order": {"agree": 10, "disagree": 0}, "mean_difference": -0.602, "mean_absolute_difference_as_percent_of_the_mean_size": 6.9, "mean_absolute_difference_in_changes_between_members_as_percent_of_their_mean_size": 7.7}}}, {"quantity": "the energy to take off NO(g), in eV", "methods_and_checks": ["r²SCAN+rVV10. Each value is one local removal from the lowest structure that a search found, with ligands from within 5 Å. What stays behind was only relaxed, so a value is an upper bound, and can jump by several eV between members with the atom that was within reach and how well its hole heals. All the methods share those structures, so their agreement doesn't make such a jump a trend in etching. None has been checked against a measurement. RPBE and rev-vdW-DF2 are single points on the r²SCAN+rVV10 structures and lattice, and of those only rev-vdW-DF2 has dispersion. The cell keeps the untreated lattice, so a modified layer can be strained. Energies have no zero-point, thermal or spin–orbit terms, and none is a barrier."], "members": [{"member": "1.2 per nm², or 1/8 for each (1×1) cell of the unreconstructed face", "note": "Bonds cut: 5 Zr–N and 2 Zr–O. It had none of its 1 ligand, and took 1 from other atoms.", "r²SCAN+rVV10": 8.77, "RPBE": 7.21, "rev-vdW-DF2": 8.23}, {"member": "2.4 per nm², or 1/4 for each (1×1) cell of the unreconstructed face", "note": "Bonds cut: 5 Zr–N and 2 Zr–O. It had none of its 1 ligand, and took 1 from other atoms.", "r²SCAN+rVV10": 8.69, "RPBE": 7.23, "rev-vdW-DF2": 8.01}, {"member": "4.8 per nm², or 1/2 for each (1×1) cell of the unreconstructed face", "note": "Bonds cut: 6 Zr–N and 2 Zr–O. It had none of its 1 ligand, and took 1 from other atoms.", "r²SCAN+rVV10": 9.82, "RPBE": 8.14, "rev-vdW-DF2": 9.15}, {"member": "7.2 per nm², or 3/4 for each (1×1) cell of the unreconstructed face", "note": "Bonds cut: 6 Zr–N and 2 Zr–O. It had none of its 1 ligand, and took 1 from other atoms.", "r²SCAN+rVV10": 10.69, "RPBE": 8.93, "rev-vdW-DF2": 10.14}, {"member": "9.5 per nm², or 1 for each (1×1) cell of the unreconstructed face", "note": "Bonds cut: 4 Zr–O and 4 Zr–N. It had none of its 1 ligand, and took 1 from other atoms. Its own record lists a doubt.", "r²SCAN+rVV10": 11.72, "RPBE": 10.71, "rev-vdW-DF2": 11.28}], "agreement": {"margin": 0.03, "all methods": {"on_each_member's_sign": {"agree": 5, "disagree": 0}, "on_each_pair's_order": {"agree": 9, "disagree": 0, "too_close_to_tell": 1}}, "RPBE against r²SCAN+rVV10": {"on_each_member's_sign": {"agree": 5, "disagree": 0}, "on_each_pair's_order": {"agree": 9, "disagree": 0, "too_close_to_tell": 1}, "mean_difference": -1.49, "mean_absolute_difference_as_percent_of_the_mean_size": 15.0, "mean_absolute_difference_in_changes_between_members_as_percent_of_their_mean_size": 21.6}, "rev-vdW-DF2 against r²SCAN+rVV10": {"on_each_member's_sign": {"agree": 5, "disagree": 0}, "on_each_pair's_order": {"agree": 10, "disagree": 0}, "mean_difference": -0.576, "mean_absolute_difference_as_percent_of_the_mean_size": 5.8, "mean_absolute_difference_in_changes_between_members_as_percent_of_their_mean_size": 7.6}}}]}